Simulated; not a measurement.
{"material": "R-3c AlF₃(10-14) on P-4m2 AlInAs₂(112) [zincblende (110)]", "family": "junctions of semiconductors and insulators", "design": {"substrate": "AlInAs2", "film": "AlF3", "fit": 1}, "method": "One abrupt interface between two stoichiometric slabs in vacuum, at 0 K, with the film strained to the substrate. Indices are on the axes of each space group's standard setting. Each crystal was relaxed beforehand in r²SCAN+rVV10 in VASP. The learned potential PET-MAD ranked its faces and endings, and with D3 chose the arrangement, and but for magnetic metals and some other magnets set the film's thinning and inner displacements and each slab's far face, which DFT holds as they are. r²SCAN+rVV10 in our DFT code (PAW, 480 eV, dipole correction) relaxed up to 6 Å on each side of the interface, and the same atoms of each slab alone, for up to three pairs of endings. The values are those of the pair with the highest work of separation less the cost of its two cuts, which is the potential's less what the bare slabs gain in DFT. Band edges are those of the unstrained bulk crystals in HSE06, plus any spin–orbit shift from r²SCAN in VASP, lined up by the atoms' potentials in each slab's middle, and followed to the interface along any field there.", "check_against_measurements": {"summary": "The valence offsets were compared with published measurements on 103 pairs, whatever face was measured, and the conduction offsets on 40, many of them derived from measured gaps. They were 0.91 and 0.93 eV off (root mean square). Half of the valence offsets were within 0.38 eV, but 19 missed by over 1 eV, and the worst by 3.9 eV. Sorted afterwards, those with a face that is said to be made neutral by a partly filled plane, or with a warning of a field, did no better than predicting no change, and those with a gap of over 6 eV were about 1.2 eV off. The work and the dipole are unchecked. About a fifth of the library was added after this comparison: most of its magnets, ordered alloys and semimetals, every crystal of over 24 atoms, and those with Pr, Nd or a noble gas.", "properties": {"valence offset": {"bar": "missed, with a mean error in a change of 0.92 eV, against a bar of 0.35 and 1.76 for predicting no change", "least_change_taken_as_resolved": "0.95 eV"}, "conduction offset": {"bar": "missed, with a mean error in a change of 0.70 eV, against a bar of 0.35 and 1.42 for predicting no change", "least_change_taken_as_resolved": "0.95 eV"}}}, "known_limit": "Our DFT code often warns that a k-mesh, which is shifted off Γ, lacks the crystal's symmetry. For 107 bulk crystals with that warning, the HSE06 gaps were within 0.1 eV of VASP's. Its effect on the slabs is untested.", "warnings": ["AlInAs₂ is a small ordered cell, which stands for a crystal whose mixed atoms are usually disordered. Its gap and band edges may differ from a random one's by a few tenths of an eV.", "Nothing tests how far the two crystals would react in time, or whether this interface could be grown. Other faces, endings or oxygen contents can give very different values."], "caution": "Some of these results are doubtful; see the notes after them.", "substrate": {"formula": "AlInAs2", "space_group": "P-4m2", "lattice_lengths_A": [4.14, 4.14, 5.898], "face": "(112)", "cells_in_the_ending": 1, "outer_planes_before_relaxing": "AlInAs₂, AlInAs₂ at 2.2 Å", "on_the_relaxed_bare_face": "each element's outermost atom lies at a depth of 0.0 Å for As, 0.7 Å for In and 0.8 Å for Al", "hse06_gap_eV": 1.4, "r2scan_rvv10_gap_without_spin_orbit_coupling_eV": 1.22, "spin_orbit_coupling_included": true, "bare_ionisation_energy_eV": 5.35, "bare_electron_affinity_eV": 3.95}, "film": {"formula": "AlF3", "space_group": "R-3c", "lattice_lengths_A": [4.795, 4.795, 12.48], "face": "(10-14)", "cells_in_the_ending": 1, "outer_planes_before_relaxing": "F₂, Al₂F₂ at 1.0 Å, F₂ at 2.0 Å, F₂ at 2.5 Å", "on_the_relaxed_bare_face": "each element's outermost atom lies at a depth of 0.0 Å for F and 1.4 Å for Al", "note": "The lattice lengths are the unstrained crystal's, and the bare levels the strained film's.", "hse06_gap_eV": 10.75, "r2scan_rvv10_gap_without_spin_orbit_coupling_eV": 9.22, "spin_orbit_coupling_included": false, "bare_ionisation_energy_eV": 13.98, "bare_electron_affinity_eV": 3.24}, "fit": "3 cells of AlF₃(10-14) on 2 of AlInAs₂(112), with [3-2-1-1] along [11-1], in 97.3 Å² and 280 atoms; the film is strained by −0.2% and −2.2% in the plane and −0.1% along its normal", "values": {"valence_offset_eV": -7.22, "conduction_offset_eV": 2.13, "work_of_separation_J_per_m2": 0.86, "shortest_distance_across_A": 1.82, "interface_dipole_eV": 1.42, "alignment": "straddling (type I), with the lower conduction edge in AlInAs₂ and the higher valence edge in AlInAs₂"}, "standard_errors": {"work_of_separation_J_per_m2": 0.01, "valence_offset_eV": 0.07, "conduction_offset_eV": 0.07, "interface_dipole_eV": 0.06}, "definitions": {"valence_offset_eV": "The film's valence edge less the substrate's.", "conduction_offset_eV": "The film's conduction edge less the substrate's.", "work_of_separation_J_per_m2": "The energy to part the interface into two relaxed slabs, with the film still strained.", "shortest_distance_across_A": "The shortest distance between an atom of the substrate and one of the film.", "interface_dipole_eV": "How far joining raises the film's levels against the substrate's, from where a common vacuum level puts them.", "standard_errors": "Rough allowances for tied endings, a field in a slab, charge in r²SCAN's bands or a semimetal's gap on the k-mesh. They aren't statistical, and leave out the method's own error."}, "search": ["the learned potential PET-MAD, with D3's dispersion, relaxed 96 placings of 3 pairs of endings, and has a work of separation of 0.90 J/m² for this one", "AlInAs₂ ends, before relaxing and in one cell of its face, in AlInAs₂, AlInAs₂ at 2.2 Å", "AlF₃ ends, before relaxing and in one cell of its face, in F₂, Al₂F₂ at 1.0 Å, F₂ at 2.0 Å, F₂ at 2.5 Å", "AlInAs₂'s indices are on its ordered cell's axes, and its (112) is the (110) face of its parent zincblende"], "other_endings": ["in the same DFT with AlF₃ ending in F, F at 0.5 Å, Al₂F₂ at 1.5 Å, F₂ at 2.5 Å (the cut goes through a plane of F₂, and leaves it partly filled, with F), which ranks 0.02 J/m² behind: valence offset −7.08 eV, conduction offset +2.27 eV, dipole +1.53 eV and work of separation 0.83 J/m², with a bare ionisation energy of 13.96 eV for AlF₃ and F–Al nearest across (its joined cell's furthest atom, of F, moved 2.98 Å; less sure, for a rearranged joined cell and a rearranged bare slab)", "in the same DFT with AlF₃ ending in F₂, Al₂F₂ at 1.5 Å, F₂ at 2.5 Å, F₂ at 3.0 Å, which ranks 0.21 J/m² behind: valence offset −7.21 eV, conduction offset +2.14 eV, dipole +1.45 eV and work of separation 0.66 J/m², with a bare ionisation energy of 14.01 eV for AlF₃ and F–Al nearest across (its joined cell's furthest atom, of F, moved 1.49 Å; less sure, for a rearranged joined cell and a rearranged bare slab)", "another pair of endings ties with the first, in this ranking or in the potential's alone, so its values could have come first"], "bonding": "shortest distance across 1.82 Å (F–Al, the film's atom first); contacts within 1.17 times their covalent radii and 0.7 Å of both atoms' shortest: F–Al 2.1 per nm² at 1.82–1.86 Å, F–In 1.0 per nm² at 2.25 Å, Al–As 2.1 per nm² at 2.56–2.59 Å", "structure": {"cell_A": [[0.0, 8.311, 0.0], [-11.709, 0.0, 0.0], [0.0, 0.0, 56.0]], "symbols": "As In Al As As In Al As As In Al As As In Al As As In Al As As In Al As As In Al As As In Al As As In Al As As In Al As As In Al As As In Al As As In Al As As In Al As As In Al As As In Al As As In Al As As In Al As As In Al As As In Al As As In Al As As In Al As F F Al Al F F F F F F Al Al F F F F F F Al Al F F F F F F Al Al F F F F F F Al Al F F F F F F Al Al F F F F F F Al Al F F F F F F Al Al F F F F F F Al Al F F F F F F Al Al F F F F F F Al Al F F F F F F Al Al F F F F F F Al Al F F F F F F Al Al F F F F F F Al Al F F F F F F Al Al F F F F F F Al Al F F F F F F Al Al F F F F F F Al Al F F F F F F Al Al F F F F F F Al Al F F F F F F Al Al F F F F F F Al Al F F F F F F Al Al F F F F", "substrate_atoms": 88, "positions_from_the_learned_potential_A": [[-1.55, 1.82, 6.7], [-6.28, 4.05, 7.46], [-0.43, 8.14, 7.51], [-1.75, 6.2, 6.88], [-4.4, 8.08, 9.03], [-2.91, 1.93, 8.98], [-2.93, 6.1, 9.03], [-4.37, 4.1, 9.22], [-1.48, 6.02, 11.07], [-5.88, 8.2, 11.2], [-5.87, 4.03, 11.2], [-1.5, 2.05, 11.24], [-4.39, 3.96, 13.16], [-2.93, 6.12, 13.25], [-2.93, 1.97, 13.25], [-4.39, 8.29, 13.34], [-1.46, 1.9, 15.24], [-0.0, 4.06, 15.33], [-5.85, 8.22, 15.33], [-1.46, 6.23, 15.42], [-4.39, 8.14, 17.32], [-2.93, 2.0, 17.41], [-2.93, 6.16, 17.41], [-4.39, 4.17, 17.49], [-1.46, 6.08, 19.39], [-5.85, 8.25, 19.48], [-0.0, 4.09, 19.48], [-1.46, 2.11, 19.57], [-4.39, 4.02, 21.47], [-2.93, 6.19, 21.56], [-2.93, 2.03, 21.56], [-4.39, 0.04, 21.65], [-1.54, 1.96, 23.61], [-5.87, 4.07, 23.61], [-5.85, 8.27, 23.64], [-1.5, 6.31, 23.75], [-4.41, 8.18, 25.62], [-2.95, 2.02, 25.92], [-2.95, 6.19, 25.78], [-4.39, 4.22, 25.74], [-1.72, 5.96, 27.9], [-6.09, 0.04, 27.64], [-6.12, 4.38, 27.45], [-1.2, 1.98, 27.89], [-7.4, 1.82, 6.7], [-0.42, 4.05, 7.46], [-6.29, 8.14, 7.51], [-7.6, 6.2, 6.88], [-10.25, 8.08, 9.03], [-8.76, 1.93, 8.98], [-8.78, 6.1, 9.03], [-10.23, 4.1, 9.22], [-7.33, 6.02, 11.07], [-0.02, 8.2, 11.2], [-0.01, 4.03, 11.2], [-7.36, 2.05, 11.24], [-10.25, 3.96, 13.16], [-8.78, 6.12, 13.25], [-8.78, 1.97, 13.25], [-10.25, 8.29, 13.34], [-7.32, 1.9, 15.24], [-5.85, 4.06, 15.33], [0.0, 8.22, 15.33], [-7.32, 6.23, 15.42], [-10.25, 8.14, 17.32], [-8.78, 2.0, 17.41], [-8.78, 6.16, 17.41], [-10.25, 4.17, 17.49], [-7.32, 6.08, 19.39], [0.0, 8.25, 19.48], [-5.85, 4.09, 19.48], [-7.32, 2.11, 19.57], [-10.25, 4.02, 21.47], [-8.78, 6.19, 21.56], [-8.78, 2.03, 21.56], [-10.25, 0.04, 21.65], [-7.36, 1.92, 23.58], [-0.06, 4.12, 23.6], [-0.05, 8.31, 23.59], [-7.29, 6.27, 23.71], [-10.2, 8.17, 25.48], [-8.85, 2.08, 25.76], [-8.72, 6.24, 25.73], [-10.23, 4.29, 25.68], [-7.62, 6.25, 27.91], [-0.21, 7.98, 27.38], [-0.16, 4.12, 27.45], [-7.36, 2.34, 27.87], [-11.29, 2.19, 49.3], [-0.16, 6.79, 49.28], [-0.97, 7.0, 47.85], [-10.83, 1.53, 47.86], [-0.52, 0.43, 47.77], [-9.35, 2.54, 47.78], [-9.86, 0.28, 46.99], [-2.48, 7.5, 46.99], [-0.02, 6.71, 46.38], [-11.41, 2.33, 46.39], [-1.15, 2.74, 45.43], [-3.06, 8.25, 45.43], [-8.41, 1.67, 45.4], [-1.64, 1.02, 45.41], [-2.14, 7.04, 44.47], [-10.4, 0.43, 44.46], [-0.21, 2.41, 43.91], [-11.48, 6.26, 43.91], [-1.23, 6.74, 42.94], [-10.99, 1.2, 42.94], [-0.7, 0.13, 42.93], [-9.57, 2.27, 42.94], [-10.06, 0.01, 41.95], [-2.66, 7.21, 41.95], [-0.28, 6.43, 41.43], [-11.59, 1.99, 41.43], [-1.31, 2.47, 40.44], [-3.26, 8.01, 40.44], [-8.59, 1.4, 40.44], [-1.84, 0.77, 40.45], [-2.33, 6.82, 39.45], [-10.55, 0.17, 39.45], [-0.36, 2.16, 38.94], [-11.67, 6.03, 38.94], [-1.39, 6.51, 37.95], [-11.15, 0.97, 37.95], [-0.86, 8.21, 37.95], [-9.73, 2.04, 37.96], [-10.22, 8.09, 36.96], [-2.82, 6.99, 36.96], [-0.45, 6.2, 36.45], [-0.04, 1.76, 36.45], [-1.47, 2.24, 35.46], [-3.42, 7.78, 35.46], [-8.75, 1.17, 35.46], [-2.0, 0.54, 35.46], [-10.3, 3.81, 34.42], [-10.71, 8.26, 34.4], [-0.55, 1.95, 33.92], [-0.12, 5.81, 33.92], [-1.58, 6.28, 32.96], [-11.38, 0.76, 32.9], [-1.08, 7.99, 32.92], [-9.9, 1.76, 32.9], [-10.48, 7.86, 31.89], [-10.8, 3.85, 31.96], [-0.62, 5.99, 31.4], [-0.29, 1.51, 31.33], [-1.89, 2.04, 30.39], [-11.43, 4.72, 30.61], [-8.9, 0.82, 30.35], [-2.21, 0.23, 30.39], [-10.91, 4.18, 29.03], [-10.55, 7.72, 29.16], [-3.48, 4.96, 49.3], [-4.07, 1.25, 49.28], [-4.87, 1.46, 47.85], [-3.02, 4.3, 47.86], [-4.42, 3.2, 47.77], [-1.54, 5.31, 47.78], [-2.05, 3.05, 46.99], [-6.38, 1.96, 46.99], [-3.93, 1.17, 46.38], [-3.61, 5.1, 46.39], [-5.06, 5.51, 45.43], [-6.96, 2.71, 45.43], [-0.61, 4.44, 45.4], [-5.54, 3.79, 45.41], [-6.05, 1.5, 44.47], [-2.6, 3.2, 44.46], [-4.11, 5.18, 43.91], [-3.68, 0.72, 43.91], [-5.13, 1.2, 42.94], [-3.18, 3.97, 42.94], [-4.6, 2.9, 42.93], [-1.76, 5.04, 42.94], [-2.25, 2.78, 41.95], [-6.56, 1.67, 41.95], [-4.19, 0.89, 41.43], [-3.78, 4.76, 41.43], [-5.21, 5.24, 40.44], [-7.16, 2.47, 40.44], [-0.78, 4.17, 40.44], [-5.74, 3.54, 40.45], [-6.24, 1.28, 39.45], [-2.74, 2.94, 39.45], [-4.27, 4.93, 38.94], [-3.86, 0.49, 38.94], [-5.29, 0.97, 37.95], [-3.34, 3.74, 37.95], [-4.76, 2.67, 37.95], [-1.92, 4.81, 37.96], [-2.41, 2.55, 36.96], [-6.72, 1.45, 36.96], [-4.35, 0.66, 36.45], [-3.94, 4.53, 36.45], [-5.37, 5.01, 35.46], [-7.33, 2.24, 35.46], [-0.94, 3.94, 35.46], [-5.9, 3.31, 35.46], [-2.53, 6.59, 34.42], [-2.93, 2.71, 34.54], [-4.41, 4.7, 33.95], [-4.04, 0.26, 33.95], [-5.5, 0.74, 33.03], [-3.46, 3.45, 33.05], [-4.94, 2.44, 32.99], [-2.05, 4.56, 32.99], [-2.53, 2.25, 32.11], [-2.96, 6.68, 31.82], [-4.53, 0.47, 31.54], [-3.97, 4.28, 31.53], [-5.38, 4.64, 30.63], [-3.73, 7.65, 30.49], [-1.18, 3.75, 30.48], [-6.07, 3.03, 30.57], [-4.15, 8.0, 28.86], [-3.44, 2.45, 29.8], [-7.38, 7.73, 49.3], [-7.97, 4.02, 49.28], [-8.77, 4.23, 47.85], [-6.93, 7.07, 47.86], [-8.33, 5.97, 47.77], [-5.45, 8.08, 47.78], [-5.96, 5.82, 46.99], [-10.28, 4.73, 46.99], [-7.83, 3.94, 46.38], [-7.51, 7.87, 46.39], [-8.96, 8.28, 45.43], [-10.86, 5.48, 45.43], [-4.51, 7.21, 45.4], [-9.45, 6.56, 45.41], [-9.95, 4.27, 44.47], [-6.5, 5.97, 44.46], [-8.02, 7.95, 43.91], [-7.58, 3.49, 43.91], [-9.03, 3.97, 42.94], [-7.08, 6.74, 42.94], [-8.51, 5.67, 42.93], [-5.66, 7.81, 42.94], [-6.16, 5.55, 41.95], [-10.47, 4.44, 41.95], [-8.09, 3.66, 41.43], [-7.68, 7.53, 41.43], [-9.11, 8.01, 40.44], [-11.07, 5.24, 40.44], [-4.68, 6.94, 40.44], [-9.65, 6.31, 40.45], [-10.14, 4.05, 39.45], [-6.64, 5.71, 39.45], [-8.17, 7.7, 38.94], [-7.76, 3.26, 38.94], [-9.19, 3.74, 37.95], [-7.24, 6.51, 37.95], [-8.67, 5.44, 37.95], [-5.82, 7.58, 37.96], [-6.32, 5.32, 36.96], [-10.63, 4.22, 36.96], [-8.25, 3.43, 36.45], [-7.84, 7.3, 36.45], [-9.28, 7.78, 35.46], [-11.23, 5.01, 35.46], [-4.84, 6.71, 35.46], [-9.81, 6.08, 35.46], [-6.4, 1.0, 34.53], [-6.8, 5.46, 34.42], [-8.35, 7.45, 33.92], [-7.89, 3.0, 33.91], [-9.31, 3.43, 32.93], [-7.43, 6.26, 32.95], [-8.82, 5.15, 32.9], [-6.0, 7.32, 32.93], [-6.54, 5.08, 31.87], [-6.98, 1.22, 32.12], [-8.47, 3.1, 31.32], [-8.04, 7.02, 31.4], [-9.49, 7.47, 30.5], [-7.41, 1.82, 30.45], [-4.98, 6.37, 30.49], [-9.99, 5.76, 30.55], [-6.44, 0.47, 29.89], [-5.05, 4.54, 28.91]], "relaxed_positions_A": [[-1.55, 1.82, 6.7], [-6.28, 4.05, 7.46], [-0.43, 8.14, 7.51], [-1.75, 6.2, 6.88], [-4.4, 8.08, 9.03], [-2.91, 1.93, 8.98], [-2.93, 6.1, 9.03], [-4.37, 4.1, 9.22], [-1.48, 6.02, 11.07], [-5.88, 8.2, 11.2], [-5.87, 4.03, 11.2], [-1.5, 2.05, 11.24], [-4.39, 3.96, 13.16], [-2.93, 6.12, 13.25], [-2.93, 1.97, 13.25], [-4.39, 8.29, 13.34], [-1.46, 1.9, 15.24], [0.0, 4.06, 15.33], [-5.85, 8.22, 15.33], [-1.46, 6.23, 15.42], [-4.39, 8.14, 17.32], [-2.93, 2.0, 17.41], [-2.93, 6.16, 17.41], [-4.39, 4.17, 17.49], [-1.46, 6.08, 19.39], [-5.85, 8.25, 19.48], [0.0, 4.09, 19.48], [-1.46, 2.11, 19.57], [-4.39, 4.02, 21.47], [-2.93, 6.19, 21.56], [-2.93, 2.03, 21.56], [-4.39, 0.04, 21.65], [-1.55, 1.96, 23.63], [-5.87, 4.07, 23.6], [-5.83, 8.27, 23.64], [-1.49, 6.31, 23.75], [-4.4, 8.16, 25.65], [-2.96, 2.02, 25.92], [-2.92, 6.17, 25.79], [-4.4, 4.22, 25.75], [-1.71, 5.92, 27.95], [-6.1, 0.06, 27.62], [-6.13, 4.4, 27.46], [-1.2, 1.98, 27.89], [-7.4, 1.82, 6.7], [-0.42, 4.05, 7.46], [-6.29, 8.14, 7.51], [-7.6, 6.2, 6.88], [-10.25, 8.08, 9.03], [-8.76, 1.93, 8.98], [-8.78, 6.1, 9.03], [-10.23, 4.1, 9.22], [-7.33, 6.02, 11.07], [-0.02, 8.2, 11.2], [-0.01, 4.03, 11.2], [-7.36, 2.05, 11.24], [-10.25, 3.96, 13.16], [-8.78, 6.12, 13.25], [-8.78, 1.97, 13.25], [-10.25, 8.29, 13.34], [-7.32, 1.9, 15.24], [-5.85, 4.06, 15.33], [0.0, 8.22, 15.33], [-7.32, 6.23, 15.42], [-10.25, 8.14, 17.32], [-8.78, 2.0, 17.41], [-8.78, 6.16, 17.41], [-10.25, 4.17, 17.49], [-7.32, 6.08, 19.39], [0.0, 8.25, 19.48], [-5.85, 4.09, 19.48], [-7.32, 2.11, 19.57], [-10.25, 4.02, 21.47], [-8.78, 6.19, 21.56], [-8.78, 2.03, 21.56], [-10.25, 0.04, 21.65], [-7.36, 1.92, 23.6], [-0.07, 4.11, 23.58], [-0.04, 8.3, 23.59], [-7.29, 6.27, 23.73], [-10.22, 8.16, 25.51], [-8.87, 2.07, 25.77], [-8.72, 6.24, 25.74], [-10.22, 4.29, 25.67], [-7.64, 6.27, 27.96], [-0.23, 7.96, 27.41], [-0.13, 4.11, 27.45], [-7.37, 2.36, 27.89], [-11.26, 2.17, 49.28], [-0.14, 6.78, 49.25], [-0.94, 6.99, 47.83], [-10.8, 1.52, 47.83], [-0.5, 0.41, 47.75], [-9.32, 2.53, 47.75], [-9.83, 0.26, 46.97], [-2.45, 7.48, 46.97], [0.0, 6.7, 46.35], [-11.39, 2.32, 46.36], [-1.13, 2.72, 45.41], [-3.03, 8.23, 45.41], [-8.39, 1.65, 45.38], [-1.62, 1.0, 45.39], [-2.12, 7.02, 44.44], [-10.38, 0.41, 44.44], [-0.19, 2.39, 43.89], [-11.46, 6.24, 43.89], [-1.2, 6.72, 42.91], [-10.96, 1.18, 42.91], [-0.67, 0.11, 42.91], [-9.54, 2.25, 42.92], [-10.03, -0.01, 41.92], [-2.64, 7.2, 41.92], [-0.26, 6.41, 41.41], [-11.56, 1.97, 41.41], [-1.28, 2.45, 40.42], [-3.24, 7.99, 40.42], [-8.56, 1.38, 40.42], [-1.82, 0.75, 40.43], [-2.31, 6.8, 39.43], [-10.52, 0.16, 39.43], [-0.34, 2.14, 38.92], [-11.64, 6.01, 38.92], [-1.36, 6.49, 37.93], [-11.12, 0.95, 37.93], [-0.84, 8.19, 37.93], [-9.7, 2.02, 37.93], [-10.19, 8.07, 36.94], [-2.8, 6.97, 36.94], [-0.42, 6.18, 36.43], [-0.01, 1.74, 36.43], [-1.44, 2.22, 35.44], [-3.4, 7.76, 35.44], [-8.72, 1.15, 35.44], [-1.98, 0.53, 35.44], [-10.27, 3.81, 34.4], [-10.67, 8.24, 34.39], [-0.51, 1.92, 33.92], [-0.1, 5.8, 33.92], [-1.55, 6.27, 32.94], [-11.35, 0.74, 32.86], [-1.04, 7.96, 32.93], [-9.88, 1.75, 32.91], [-10.44, 7.84, 31.88], [-10.77, 3.86, 31.93], [-0.59, 5.97, 31.41], [-0.27, 1.5, 31.33], [-1.88, 2.02, 30.36], [-11.43, 4.71, 30.58], [-8.86, 0.8, 30.35], [-2.17, 0.22, 30.41], [-10.88, 4.11, 29.03], [-10.57, 7.76, 29.19], [-3.45, 4.94, 49.28], [-4.04, 1.24, 49.25], [-4.84, 1.45, 47.83], [-3.0, 4.29, 47.83], [-4.4, 3.18, 47.75], [-1.52, 5.3, 47.75], [-2.03, 3.03, 46.97], [-6.36, 1.94, 46.97], [-3.9, 1.16, 46.35], [-3.58, 5.09, 46.36], [-5.03, 5.49, 45.41], [-6.94, 2.69, 45.41], [-0.58, 4.42, 45.38], [-5.52, 3.77, 45.39], [-6.02, 1.48, 44.44], [-2.57, 3.18, 44.44], [-4.09, 5.17, 43.89], [-3.65, 0.7, 43.89], [-5.11, 1.18, 42.91], [-3.15, 3.95, 42.91], [-4.58, 2.88, 42.91], [-1.73, 5.02, 42.92], [-2.23, 2.76, 41.92], [-6.54, 1.66, 41.92], [-4.16, 0.87, 41.41], [-3.75, 4.74, 41.41], [-5.19, 5.22, 40.42], [-7.14, 2.45, 40.42], [-0.76, 4.15, 40.42], [-5.72, 3.52, 40.43], [-6.21, 1.26, 39.43], [-2.72, 2.93, 39.43], [-4.24, 4.91, 38.92], [-3.84, 0.47, 38.92], [-5.27, 0.95, 37.93], [-3.32, 3.72, 37.93], [-4.74, 2.65, 37.93], [-1.9, 4.79, 37.93], [-2.39, 2.53, 36.94], [-6.7, 1.43, 36.94], [-4.32, 0.64, 36.43], [-3.92, 4.51, 36.43], [-5.35, 4.99, 35.44], [-7.3, 2.22, 35.44], [-0.92, 3.92, 35.44], [-5.88, 3.3, 35.44], [-2.49, 6.58, 34.43], [-2.91, 2.69, 34.53], [-4.39, 4.67, 33.95], [-4.02, 0.24, 33.95], [-5.47, 0.73, 32.99], [-3.42, 3.43, 33.02], [-4.9, 2.43, 33.0], [-2.02, 4.55, 33.01], [-2.48, 2.24, 32.11], [-2.93, 6.69, 31.83], [-4.49, 0.44, 31.53], [-3.95, 4.28, 31.53], [-5.35, 4.63, 30.61], [-3.68, 7.63, 30.47], [-1.18, 3.73, 30.52], [-6.05, 3.03, 30.6], [-4.11, 8.0, 28.86], [-3.46, 2.42, 29.84], [-7.36, 7.71, 49.28], [-7.94, 4.01, 49.25], [-8.75, 4.22, 47.83], [-6.9, 7.06, 47.83], [-8.3, 5.95, 47.75], [-5.42, 8.07, 47.75], [-5.93, 5.8, 46.97], [-10.26, 4.71, 46.97], [-7.8, 3.93, 46.35], [-7.48, 7.86, 46.36], [-8.93, 8.26, 45.41], [-10.84, 5.46, 45.41], [-4.48, 7.19, 45.38], [-9.42, 6.54, 45.39], [-9.92, 4.25, 44.44], [-6.47, 5.95, 44.44], [-7.99, 7.94, 43.89], [-7.55, 3.47, 43.89], [-9.01, 3.95, 42.91], [-7.06, 6.72, 42.91], [-8.48, 5.65, 42.91], [-5.64, 7.79, 42.92], [-6.13, 5.53, 41.92], [-10.44, 4.43, 41.92], [-8.06, 3.64, 41.41], [-7.66, 7.51, 41.41], [-9.09, 7.99, 40.42], [-11.04, 5.22, 40.42], [-4.66, 6.92, 40.42], [-9.62, 6.29, 40.43], [-10.11, 4.03, 39.43], [-6.62, 5.7, 39.43], [-8.14, 7.68, 38.92], [-7.74, 3.24, 38.92], [-9.17, 3.72, 37.93], [-7.22, 6.49, 37.93], [-8.64, 5.42, 37.93], [-5.8, 7.56, 37.93], [-6.29, 5.3, 36.94], [-10.6, 4.2, 36.94], [-8.23, 3.41, 36.43], [-7.82, 7.28, 36.43], [-9.25, 7.76, 35.44], [-11.2, 4.99, 35.44], [-4.82, 6.69, 35.44], [-9.78, 6.07, 35.44], [-6.36, 1.0, 34.52], [-6.77, 5.45, 34.41], [-8.32, 7.42, 33.92], [-7.89, 2.99, 33.91], [-9.29, 3.42, 32.9], [-7.4, 6.25, 32.92], [-8.79, 5.14, 32.88], [-5.98, 7.32, 32.93], [-6.5, 5.06, 31.88], [-6.94, 1.22, 32.12], [-8.43, 3.08, 31.33], [-8.02, 7.0, 31.4], [-9.45, 7.45, 30.45], [-7.37, 1.8, 30.42], [-4.94, 6.35, 30.5], [-9.99, 5.75, 30.53], [-6.39, 0.45, 29.91], [-5.04, 4.52, 28.91]], "largest_force_eV_per_A": 0.082}, "notes_on_the_results": {"warnings": ["The joined cell has rearranged, moving an atom of F in AlF₃ by 2.3 Å, and another search could end elsewhere."]}, "run_times": ["structure search with the learned potential PET-MAD and D3 (280 atoms): 2,431 s on 16 vCPUs (AMD EPYC).", "r²SCAN+rVV10 potentials and edges of a bulk crystal in our DFT code, 2 runs (4 to 8 atoms): 4 to 9 s each on 16 vCPUs (AMD EPYC).", "HSE06 band edges of a bulk crystal in our DFT code, 2 runs (4 to 8 atoms): 7 to 10 s each on 16 vCPUs (AMD EPYC, Intel Xeon).", "r²SCAN+rVV10 relaxation of a slab in our DFT code, 8 runs (88 to 280 atoms): 98 to 3,937 s each on 16 vCPUs (AMD EPYC, Intel Xeon).", "r²SCAN+rVV10 single point of a slab in our DFT code, 7 runs (88 to 280 atoms): 67 to 605 s each on 16 vCPUs (AMD EPYC, Intel Xeon)."]}